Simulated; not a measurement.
{"property": "nucleation of a metal on a surface: a small cluster, flat against heaped", "metal": "Ru", "atoms": 2, "substrate": "Cu(100)", "series": ["Ru clusters on Cu(100), by the number of atoms", "Clusters of 2 atoms on Cu(100), by the metal", "Clusters of 2 Ru atoms, by the substrate"], "slab": "The slab was cut from the bulk crystal, and its lowest 32 atoms are held. Its cell has 80 atoms.", "method": "Plane-wave PAW DFT, with a dipole correction, a 3×3 k-mesh and 0.15 eV of Gaussian smearing, from which the energies are extrapolated to none. r²SCAN+rVV10 (cutoff 450 eV) chose the structures. RPBE (420 eV) and PBEsol (420 eV) relaxed those again wherever they give a value, with no wider search. Each of these has its own lattice constant. In the DFT code each final energy had a search for lower electronic states with collinear spins, which doesn't try every magnetic order. There is no spin–orbit, zero-point or thermal term, and no vibrations were calculated. The free atom is in each method's lowest state, which needn't be the real atom's.", "search": "The learned potentials PET-MAD-S v1.6.0 and PET-OMat-S v1.0.0 (with D3) relaxed 200 random, grown and altered starts, and any that split or came within 4.3 Å of its periodic image was dropped. r²SCAN+rVV10 at 450 eV on a 2×2 k-mesh shifted off Γ began to relax 3 of their low structures, and went on with 2, of which 2 had the full settings. A potential also chose some of the relaxations' steps, but every structure here ends on DFT's own forces (at most 0.06 eV/Å, or 0.08 in the other relaxed methods).", "definitions": "A cluster is heaped if an atom sits on top of others, or stands over 1.2 Å above one and clearly further from the slab, so an upright one counts. Any other is called flat, and can be tilted, puckered or even three-dimensional. Either may be a saddle. One under which a bond of the slab has parted counts apart, as reacted. Reactions, alloying and defects weren't searched for. But for their difference, the energies are of the lower of flat and heaped, and a positive binding is a gain.", "known_errors": "This method missed our own marks against measurements. In r²SCAN+rVV10, dimers' binding on metals had a median error of 47% (0.09 eV; always guessing the measured median gives 34%), too strong in 6 of 14, with the right sign in 10 of 11 changes over 0.1 eV. Lone atoms' binding, nearly all on metals, had a median error of 26% (0.53 eV; always guessing the measured median gives 15%), too strong in 21 of 26, with the right sign in 48 of 62 changes over 0.1 eV. Whether the flat cluster of six is the lower gave the observed wetting in 50 of 59 pairs, and wrongly said 'wets' in 9 and 'does not wet' in 0, while guessing that metals alone are wetted gets 50. No nitride, silica or passivated face was among these. A search of twice the effort from another seed, on 25 random pairs of this sort, ended over 0.1 eV lower for 8 of 129 structures and as much higher for 1 (by at most 1.2 eV, or 11% of that one's binding against free atoms). It found 6 forms that the first hadn't, and missed 3. With a denser mesh (and a metal one layer thicker) or a wider sheet, the binding per atom of 12 clusters of four against free atoms moved by at most 0.09 eV (2%). Heaped less flat moved by at most 0.11 eV (10% of its mean size), but for one case whose new search missed the lowest heap, by 2.0 eV.", "energies_eV": {"heaped less flat, for the whole cluster (positive if flat is lower)": {"r²SCAN+rVV10": 2.42, "RPBE": 1.86, "PBEsol": 2.48}, "binding per atom, against lone adatoms": {"r²SCAN+rVV10": 0.66, "RPBE": 0.69, "PBEsol": 0.81}, "binding of the last atom, against a lone adatom": {"r²SCAN+rVV10": 1.32, "RPBE": 1.38, "PBEsol": 1.61}, "energy per atom over the bulk metal": {"r²SCAN+rVV10": 2.16, "RPBE": 2.1, "PBEsol": 2.44}, "binding per atom, against free atoms": {"r²SCAN+rVV10": 4.51, "RPBE": 3.87, "PBEsol": 5.33}}, "agreement_on_the_sign": {"heaped less flat, for the whole cluster (positive if flat is lower)": "all 3 methods agree", "binding per atom, against lone adatoms": "all 3 methods agree"}, "structures_in_r²SCAN+rVV10": {"surface_cell_ang": [[10.07, 0.0], [0.0, 10.07]], "flat": {"shape": "a line", "raised_atoms": 0, "distances_between_neighbours_ang": [2.34], "each_atom's_nearest_in_the_slab_ang": ["Cu 2.50, Cu 2.50, Cu 2.53, Cu 2.53", "Cu 2.50, Cu 2.50, Cu 2.53, Cu 2.53"], "heights_over_the_clean_slab's_highest_atom_but_H_ang": [1.74, 1.74], "largest_move_of_a_slab_atom_but_H_ang": 0.13, "bader_charge_e": -0.08, "atoms'_Hirshfeld_moments_muB": [2.1, 2.1], "moment_of_the_cell_muB": 4.4, "work_function_eV": 4.35, "binding_within_the_cluster_lifted_off_and_frozen_eV": 2.72, "binding_of_that_frozen_cluster_to_the_slab_eV": 6.31, "distance_to_its_periodic_image_ang": 7.7, "atoms_from_its_middle_ang": ["Ru 0.00 1.17 0.00", "Ru 0.00 -1.17 0.00"], "nearest_slab_atoms_ang": ["Cu 1.39 0.00 -1.71", "Cu -1.39 0.00 -1.71", "Cu 1.29 -2.53 -1.69", "Cu 1.29 2.53 -1.69", "Cu -1.29 2.53 -1.69", "Cu -1.29 -2.53 -1.69"]}, "heaped": {"shape": "a line", "raised_atoms": 1, "distances_between_neighbours_ang": [2.18], "each_atom's_nearest_in_the_slab_ang": ["Cu 2.42, Cu 2.42, Cu 2.42, Cu 2.42", "Cu 4.07"], "heights_over_the_clean_slab's_highest_atom_but_H_ang": [1.54, 3.71], "largest_move_of_a_slab_atom_but_H_ang": 0.13, "bader_charge_e": -0.06, "atoms'_Hirshfeld_moments_muB": [1.2, 2.8], "moment_of_the_cell_muB": 4.1, "work_function_eV": 4.2, "binding_within_the_cluster_lifted_off_and_frozen_eV": 2.82, "binding_of_that_frozen_cluster_to_the_slab_eV": 3.78, "distance_to_its_periodic_image_ang": 10.1, "atoms_from_its_middle_ang": ["Ru 0.02 -0.08 -1.09", "Ru -0.02 0.08 1.09"], "nearest_slab_atoms_ang": ["Cu -1.33 1.26 -2.58", "Cu 1.36 1.26 -2.58", "Cu -1.33 -1.43 -2.58", "Cu 1.36 -1.43 -2.58", "Cu 0.02 -0.08 -4.29"]}}, "lone_adatom": {"binding_against_the_free_atom_eV": {"r²SCAN+rVV10": 3.85, "RPBE": 3.18, "PBEsol": 4.52}, "in_r²SCAN+rVV10": {"each_atom's_nearest_in_the_slab_ang": ["Cu 2.44, Cu 2.44, Cu 2.44, Cu 2.44"], "heights_over_the_clean_slab's_highest_atom_but_H_ang": [1.62], "largest_move_of_a_slab_atom_but_H_ang": 0.08, "bader_charge_e": -0.03, "atoms'_Hirshfeld_moments_muB": [2.2], "moment_of_the_cell_muB": 2.2, "work_function_eV": 4.33}}, "free_atom's_unpaired_electrons": {"r²SCAN+rVV10": 4.0, "RPBE": 4.0, "PBEsol": 4.0}, "bulk_metal_cohesive_energy_eV": {"r²SCAN+rVV10": 6.67, "RPBE": 5.98, "PBEsol": 7.77}, "clean_slab_in_r²SCAN+rVV10": {"work_function_eV": 4.6}, "run_times": ["search for a cluster's structures on the learned potential PET-MAD-S v1.6.0, 2 runs (81 to 82 atoms): 110 to 397 s each on 8 vCPUs (AMD EPYC, Intel Xeon).", "search for a cluster's structures on the learned potential PET-OMat-S v1.0.0, 2 runs (81 to 82 atoms): 108 to 215 s each on 8 vCPUs (AMD EPYC).", "r²SCAN+rVV10 points of a first look at a cluster (first steps chosen on PET-MAD-S v1.6.0, corrected to them), in the DFT code, 3 runs (81 to 82 atoms): 228 to 304 s each on 8 vCPUs (AMD EPYC).", "r²SCAN+rVV10 points of a first look at a cluster (first steps chosen on PET-OMat-S v1.0.0, corrected to them), in the DFT code, 2 runs (81 to 82 atoms): 275 to 296 s each on 8 vCPUs (AMD EPYC).", "r²SCAN+rVV10 points that relax a cluster, with the search for lower states (first steps chosen on PET-MAD-S v1.6.0, corrected to them), in the DFT code, 3 runs (81 to 82 atoms): 567 to 1,087 s each on 16 vCPUs (AMD EPYC).", "RPBE points that relax a cluster, with the search for lower states (first steps chosen on PET-MAD-S v1.6.0, corrected to them), in the DFT code, 3 runs (81 to 82 atoms): 298 to 891 s each on 16 vCPUs (AMD EPYC).", "PBEsol points that relax a cluster, with the search for lower states (first steps chosen on PET-MAD-S v1.6.0, corrected to them), in the DFT code, 3 runs (81 to 82 atoms): 437 to 643 s each on 16 vCPUs (AMD EPYC).", "r²SCAN+rVV10 single points of a cluster lifted off its slab, with the search for lower states, in the DFT code, 2 runs (2 atoms): 105 to 119 s each on 8 vCPUs (AMD EPYC).", "r²SCAN+rVV10 relaxation of a bulk metal in the DFT code, 2 runs (1 to 2 atoms): 8 to 12 s each on 8 vCPUs (AMD EPYC).", "r²SCAN+rVV10 relaxation of a clean slab (80 atoms): 418 s on 16 vCPUs (AMD EPYC).", "test of whether clusters break a slab's bonds, on the learned potential PET-MAD-S v1.6.0 (84 atoms): 183 s on 4 vCPUs (AMD EPYC).", "test of whether clusters break a slab's bonds, on the learned potential PET-OMat-S v1.0.0 (84 atoms): 82 s on 4 vCPUs (AMD EPYC).", "RPBE relaxation of a bulk metal in the DFT code, 2 runs (1 to 2 atoms): 6 to 8 s each on 8 vCPUs (AMD EPYC).", "RPBE relaxation of a clean slab, 2 runs (80 atoms): 22 to 231 s each on 16 vCPUs (AMD EPYC).", "PBEsol relaxation of a bulk metal in the DFT code, 2 runs (1 to 2 atoms): 7 to 8 s each on 8 vCPUs (AMD EPYC).", "PBEsol relaxation of a clean slab, 2 runs (80 atoms): 21 to 212 s each on 16 vCPUs (AMD EPYC).", "r²SCAN+rVV10 single point of a clean slab, with the search for lower states, in the DFT code (80 atoms): 384 s on 16 vCPUs (AMD EPYC).", "r²SCAN+rVV10 states of a free atom in the DFT code (1 atoms): 40 s on 8 vCPUs (AMD EPYC).", "RPBE single point of a clean slab, with the search for lower states, in the DFT code (80 atoms): 235 s on 16 vCPUs (AMD EPYC).", "RPBE states of a free atom in the DFT code (1 atoms): 16 s on 8 vCPUs (AMD EPYC).", "PBEsol single point of a clean slab, with the search for lower states, in the DFT code (80 atoms): 212 s on 16 vCPUs (AMD EPYC).", "PBEsol states of a free atom in the DFT code (1 atoms): 14 s on 8 vCPUs (AMD EPYC)."]}